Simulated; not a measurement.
{"series": "Ordered monolayers: R = dodecyl; bare Pd(111); 3.81 molecules per nm²", "what_changes": "the head", "about": "These values are gathered from the members' own records, and the series may have further members that aren't given here. A pair of members is compared in the methods that have both. The methods disagree on it if two put it in opposite orders, each by more than any stated margin, and it's otherwise too close to tell if one is within that margin. Signs are counted likewise. A percentage is null where the mean size is within the margin. Agreement between methods doesn't show that they're right.", "quantities": [{"quantity": "the energy of the equation, per molecule, in eV", "methods_and_checks": ["Plane-wave PAW DFT in VASP 6.6.1, at 0 K with no vibrations. rev-vdW-DF2 relaxed the structures, and r²SCAN+rVV10, optB88-vdW and BEEF-vdW are single points on those. These calculations missed our marks against measured monolayers, as their changes of work function are off by 69 to 87%, mostly too negative, and their energies are unchecked. A second, harder search of 55 random layers found a packing over 0.1 eV lower for 3 of them, by up to 0.3 eV (16%). It moved their changes of work function, which depend strongly on the packing, by about 0.14 eV (12%) on average, and by up to 1.6 eV."], "members": [{"member": "R–COOH → RCOO* + ½ H₂", "rev-vdW-DF2": -1.23, "r²SCAN+rVV10": -1.4, "optB88-vdW": -1.72, "BEEF-vdW": -0.76}, {"member": "R–NH₂ → RNH₂*", "rev-vdW-DF2": -1.94, "r²SCAN+rVV10": -2.1, "optB88-vdW": -2.34, "BEEF-vdW": -1.32}, {"member": "R–PO(OH)₂ → RPO₃H* + ½ H₂", "rev-vdW-DF2": -1.97, "r²SCAN+rVV10": -2.22, "optB88-vdW": -2.5, "BEEF-vdW": -1.2}, {"member": "R–SH → RS* + ½ H₂", "rev-vdW-DF2": -2.62, "r²SCAN+rVV10": -2.82, "optB88-vdW": -2.95, "BEEF-vdW": -1.92}], "agreement": {"margin": 0.1, "all methods": {"on_each_member's_sign": {"agree": 4, "disagree": 0}, "on_each_pair's_order": {"agree": 5, "disagree": 1}}, "r²SCAN+rVV10 against rev-vdW-DF2": {"on_each_member's_sign": {"agree": 4, "disagree": 0}, "on_each_pair's_order": {"agree": 5, "disagree": 0, "too_close_to_tell": 1}, "mean_difference": -0.195, "mean_absolute_difference_as_percent_of_the_mean_size": 10.1, "mean_absolute_difference_in_changes_between_members_as_percent_of_their_mean_size": 7.1}, "optB88-vdW against rev-vdW-DF2": {"on_each_member's_sign": {"agree": 4, "disagree": 0}, "on_each_pair's_order": {"agree": 5, "disagree": 0, "too_close_to_tell": 1}, "mean_difference": -0.438, "mean_absolute_difference_as_percent_of_the_mean_size": 22.6, "mean_absolute_difference_in_changes_between_members_as_percent_of_their_mean_size": 16.4}, "BEEF-vdW against rev-vdW-DF2": {"on_each_member's_sign": {"agree": 4, "disagree": 0}, "on_each_pair's_order": {"agree": 5, "disagree": 0, "too_close_to_tell": 1}, "mean_difference": 0.64, "mean_absolute_difference_as_percent_of_the_mean_size": 33.0, "mean_absolute_difference_in_changes_between_members_as_percent_of_their_mean_size": 23.3}}}, {"quantity": "the change of work function, in eV", "methods_and_checks": ["Plane-wave PAW DFT in VASP 6.6.1, at 0 K with no vibrations. rev-vdW-DF2 relaxed the structures, and r²SCAN+rVV10, optB88-vdW and BEEF-vdW are single points on those. These calculations missed our marks against measured monolayers, as their changes of work function are off by 69 to 87%, mostly too negative, and their energies are unchecked. A second, harder search of 55 random layers found a packing over 0.1 eV lower for 3 of them, by up to 0.3 eV (16%). It moved their changes of work function, which depend strongly on the packing, by about 0.14 eV (12%) on average, and by up to 1.6 eV."], "members": [{"member": "R–COOH → RCOO* + ½ H₂", "rev-vdW-DF2": -1.03, "r²SCAN+rVV10": -0.94, "optB88-vdW": -0.99, "BEEF-vdW": -0.82}, {"member": "R–NH₂ → RNH₂*", "rev-vdW-DF2": -2.75, "r²SCAN+rVV10": -2.75, "optB88-vdW": -2.74, "BEEF-vdW": -2.65}, {"member": "R–PO(OH)₂ → RPO₃H* + ½ H₂", "rev-vdW-DF2": -1.21, "r²SCAN+rVV10": -1.09, "optB88-vdW": -1.18, "BEEF-vdW": -0.98}, {"member": "R–SH → RS* + ½ H₂", "rev-vdW-DF2": -1.61, "r²SCAN+rVV10": -1.53, "optB88-vdW": -1.57, "BEEF-vdW": -1.42}], "agreement": {"margin": 0.3, "all methods": {"on_each_member's_sign": {"agree": 4, "disagree": 0}, "on_each_pair's_order": {"agree": 5, "disagree": 0, "too_close_to_tell": 1}}, "r²SCAN+rVV10 against rev-vdW-DF2": {"on_each_member's_sign": {"agree": 4, "disagree": 0}, "on_each_pair's_order": {"agree": 5, "disagree": 0, "too_close_to_tell": 1}, "mean_difference": 0.0725, "mean_absolute_difference_as_percent_of_the_mean_size": 4.4, "mean_absolute_difference_in_changes_between_members_as_percent_of_their_mean_size": 6.7}, "optB88-vdW against rev-vdW-DF2": {"on_each_member's_sign": {"agree": 4, "disagree": 0}, "on_each_pair's_order": {"agree": 5, "disagree": 0, "too_close_to_tell": 1}, "mean_difference": 0.03, "mean_absolute_difference_as_percent_of_the_mean_size": 1.8, "mean_absolute_difference_in_changes_between_members_as_percent_of_their_mean_size": 1.8}, "BEEF-vdW against rev-vdW-DF2": {"on_each_member's_sign": {"agree": 4, "disagree": 0}, "on_each_pair's_order": {"agree": 5, "disagree": 0, "too_close_to_tell": 1}, "mean_difference": 0.183, "mean_absolute_difference_as_percent_of_the_mean_size": 11.1, "mean_absolute_difference_in_changes_between_members_as_percent_of_their_mean_size": 7.4}}}]}